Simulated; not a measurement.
{"formula": "CuGaTiSe3", "space_group": "Cmcm", "property": "phonon spectrum", "method": {"name": "harmonic phonons by finite displacements in r²SCAN", "program": "Our DFT code for the forces and phonopy 4.13 for the interpolation, with our own scripts for the force constants and sums", "known_error": "In our tests of r²SCAN, 11 of 136 crystals with a measured structure had an imaginary mode, and in 7 crystals whose lowest mode was at 20i to 73i cm⁻¹, VASP's lay within 9 cm⁻¹ of it."}, "notes": ["The force constants are from frozen waves at 6 distinct wavevectors, on a superlattice that is at least 7 Å across.", "The electrons are smeared by 0.15 eV, which weakens any anomaly that comes from the Fermi surface.", "The zone's boundary is listed only where a wave doubles the cell.", "In a metal an imaginary mode can depend on the functional: in our test on a compound without moments, one of about 70i cm⁻¹ in r²SCAN was a real 75 in PBEsol.", "The k-points can move a metal's low modes far: in our tests a denser mesh raised one by half in one metal, and made a large imaginary one real in another.", "The dispersion's lines are in the reciprocal axes of the conventional cell, and run from Γ up to the wave that doubles the primitive cell. A point with * is interpolated, which is least sure for the lowest branches, and can make a real mode imaginary. On a superlattice under 10 Å across, a low mode with * can be off by half or more, as one was in our test of HfVGe.", "A negative frequency is an imaginary one.", "Wavevectors q are in the reciprocal axes of the conventional cell. After ≡ comes the shortest equivalent one.", "The remaining notes are on the crystal's structure and ground state.", "r²SCAN puts Cu's and Ag's filled d levels too high, so such a compound's gap is typically 0.6 to 1.1 eV too narrow, and can close."], "caution": "Some of these results are doubtful; see the notes after them.", "structure": {"cell": {"a": 3.686, "b": 13.524, "c": 9.799}, "sites": [["Ga", "4c", 0, 0.242, 0.25], ["Cu", "4c", 0, 0.5349, 0.25], ["Ti", "4a", 0, 0, 0], ["Se", "4c", 0, 0.923, 0.25], ["Se", "8f", 0, 0.3685, 0.5495]], "relaxed_in": "r²SCAN", "starting_structure": "a guess, made by putting other elements into a known structure and scaling its cell"}, "values": {"has_imaginary_modes": true, "most_imaginary_frequency_cm-1": -105, "most_imaginary_at": "q = (1/2, 1/2, 0)", "highest_frequency_cm-1": 284, "optical_frequencies_at_gamma_cm-1": [-80, -38, -30, -16, 34, 44, 49, 49, 52, 61, 65, 66, 66, 73, 88, 93, 115, 118, 121, 135, 158, 173, 173, 182, 193, 196, 199, 214, 216, 226, 226, 259, 270], "frequencies_at_zone_boundary_cm-1": {"q = (1/2, 1/2, 0)": [-105, -32, -25, 26, 33, 53, 71, 71, 76, 77, 78, 81, 92, 94, 96, 103, 126, 128, 130, 130, 134, 139, 145, 159, 180, 186, 190, 196, 197, 199, 200, 220, 220, 223, 238, 240], "q = (1, 0, 0) ≡ (0, 1, 0)": [-79, -40, -26, 18, 22, 26, 28, 30, 39, 50, 54, 55, 66, 68, 76, 80, 83, 85, 97, 116, 116, 116, 132, 157, 172, 176, 184, 190, 195, 198, 214, 215, 223, 224, 258, 284], "q = (1, 0, 1/2) ≡ (0, 1, 1/2)": [-36, -36, 12, 12, 39, 39, 44, 44, 52, 52, 53, 53, 73, 73, 75, 75, 88, 88, 116, 116, 121, 121, 143, 143, 175, 175, 186, 186, 197, 197, 214, 214, 221, 221, 274, 274], "q = (0, 0, 1/2)": [-34, -34, 10, 10, 36, 36, 39, 39, 51, 51, 51, 51, 72, 72, 75, 75, 84, 84, 119, 119, 120, 120, 150, 150, 176, 176, 189, 189, 198, 198, 218, 218, 223, 223, 266, 266], "q = (1/2, 1/2, 1/2)": [-28, -28, 29, 29, 60, 60, 73, 73, 78, 78, 86, 86, 93, 93, 118, 118, 127, 127, 131, 131, 134, 134, 145, 145, 173, 173, 193, 193, 195, 195, 213, 213, 222, 222, 240, 240]}, "dispersion_cm-1": {"(ζ, 0, 0)": {"ζ = 0": [-80, -38, -30, -16, 0, 0, 0, 34, 44, 49, 49, 52, 61, 65, 65, 66, 73, 88, 93, 115, 118, 121, 135, 158, 173, 173, 182, 193, 196, 199, 214, 216, 226, 226, 259, 270], "ζ = 1/2*": [-105, -34, -22, 12, 41, 60, 67, 70, 71, 77, 81, 82, 92, 94, 96, 103, 127, 128, 130, 130, 134, 139, 145, 159, 180, 186, 190, 195, 197, 200, 200, 220, 220, 223, 238, 240], "ζ = 1": [-79, -40, -26, 18, 22, 26, 28, 30, 39, 50, 54, 55, 66, 68, 76, 80, 83, 85, 97, 116, 116, 116, 132, 157, 172, 176, 184, 190, 195, 198, 214, 215, 223, 224, 258, 284]}, "(0, ζ, 0)": {"ζ = 0": [-80, -38, -30, -16, 0, 0, 0, 34, 44, 49, 49, 52, 61, 65, 65, 66, 73, 88, 93, 115, 118, 121, 135, 158, 173, 173, 182, 193, 196, 199, 214, 216, 226, 226, 259, 270], "ζ = 1/2*": [-79, -37, -31, 6, 11, 27, 31, 32, 41, 41, 51, 58, 64, 66, 71, 73, 75, 87, 95, 115, 117, 119, 134, 157, 172, 174, 183, 191, 196, 199, 214, 215, 224, 225, 258, 277], "ζ = 1": [-79, -40, -26, 18, 22, 26, 28, 30, 39, 50, 54, 55, 66, 68, 76, 80, 83, 85, 97, 116, 116, 116, 132, 157, 172, 176, 184, 190, 195, 198, 214, 215, 223, 224, 258, 284]}, "(0, 0, ζ)": {"ζ = 0": [-80, -38, -30, -16, 0, 0, 0, 34, 44, 49, 49, 52, 61, 65, 65, 66, 73, 88, 93, 115, 118, 121, 135, 158, 173, 173, 182, 193, 196, 199, 214, 216, 226, 226, 259, 270], "ζ = 1/4*": [-36, -31, -25, 4, 20, 36, 38, 44, 46, 50, 52, 54, 56, 69, 73, 76, 80, 86, 91, 118, 120, 123, 131, 154, 158, 183, 190, 192, 197, 199, 214, 219, 225, 226, 261, 269], "ζ = 1/2": [-34, -34, 10, 10, 36, 36, 39, 39, 51, 51, 51, 51, 72, 72, 75, 75, 84, 84, 119, 119, 120, 120, 150, 150, 176, 176, 189, 189, 198, 198, 218, 218, 223, 223, 266, 266]}}, "density_of_states": {"bin_width_cm-1": 20, "percent_of_modes": [2, 6, 8, 11, 11, 6, 11, 5, 4, 13, 6, 8, 1, 1, 0], "percent_imaginary": 6.0}, "mean_frequency_cm-1": null, "zero_point_energy_meV_per_atom": null, "vibrational_entropy_J_per_K_mol_atoms": null, "isochoric_heat_capacity_J_per_K_mol_atoms": null}, "ground_state": {"method": "r²SCAN", "program": "our DFT code", "energy_above_hull_meV_per_atom": 168, "magnetic_order": "none"}, "notes_on_the_results": {"notes": ["The imaginary modes weren't calculated again with more k-points, although too few can make one where the bands are steep.", "There are imaginary modes at 6 of the 6 wavevectors that were calculated. The lowest calculated mode is 105i cm⁻¹ at q = (1/2, 1/2, 0). It has 86% of its kinetic energy on Ti and 14% on Se, and moves the atoms mostly along c. Ti moves furthest. So the crystal, as calculated, would distort at 0 K, unless zero-point motion prevents it. Heat can make such a structure stable, which harmonic phonons can't show.", "The sums over the modes don't count as values, since they need every mode to be real. With every imaginary mode, which is 6.0% of all, taken as a real one of the same size, the sums over the zone give a mean frequency of 124 cm⁻¹, a zero-point energy of 23.0 meV per atom, and at 298 K an entropy of 43.5 and a heat capacity of 24.0 J/(K·mol of atoms).", "It's calculated as a metal, without LO–TO splitting, so if the real crystal has a gap, the top of each band of modes may be too low."]}, "run_times": {"this_property": ["Our DFT code, r²SCAN single point (12 atoms, 320 k-points): 46 s on 4 vCPUs (Intel Xeon).", "Our DFT code, r²SCAN single point, 54 runs: from 33 s (12 atoms, 320 k-points) to 3.3 min (24 atoms, 160 k-points) on 16 vCPUs (Intel Xeon), summing to 89 min.", "phonopy, phonon spectrum and thermal properties from given force constants (12 atoms): 2 s on 4 vCPUs (AMD EPYC).", "phonopy, phonon density of states from given force constants (12 atoms): 1 s on 4 vCPUs (AMD EPYC).", "phonopy, phonon dispersion from given force constants (12 atoms): 1 s on 4 vCPUs (AMD EPYC).", "Together these used 24 vCPU-hours."]}}